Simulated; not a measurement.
{"formula": "ZnP2N4", "space_group": "R-3", "property": "surface energy and band edges", "of": {"face": "(1 0 -1 1)", "terminations": ["ZnN (out of ZnN3), with 2 N (out of ZnN3) at 0.76 Å and PN at 1.10 Å beneath it as cut", "ZnN (out of ZnN3), with 2 N (out of ZnN3) at 0.77 Å and PN at 1.10 Å beneath it as cut"]}, "method": {"name": "r²SCAN on a slab, with HSE06 for the band edges that are marked so", "program": "dft", "known_error": "We haven't tested such a face's values against measurement."}, "notes": ["The cut isn't flat, but goes round some atoms.", "The cut breaks 6.3 P–N (1.64 to 1.65 Å) and 6.3 Zn–N (1.97 to 2.03 Å) bonds per nm², for the two new faces together.", "The slab's two sides differ, so its energy and stress are their means, and any pair of numbers is in the order of the terminations.", "The slab is bare and stoichiometric. A learned potential (PET-OMat) chose its cut and starting positions, from which r²SCAN relaxed it, with its middle held. A reconstruction may have been missed.", "The remaining notes are on the crystal's structure and ground state.", "The gap in r²SCAN is typically 20 to 30% too narrow, by our tests."], "caution": "Some of these results are doubtful; see the notes after them.", "structure": {"cell": {"a": 13.271, "c": 8.724}, "sites": [["Zn", "18f", 0.0179, 0.2123, 0.2548], ["P", "18f", 0.004, 0.2024, 0.9173], ["P", "18f", 0.0223, 0.2147, 0.584], ["N", "18f", 0.0031, 0.6509, 0.7524], ["N", "18f", 0.0613, 0.194, 0.7537], ["N", "18f", 0.0886, 0.2122, 0.0568], ["N", "18f", 0.1069, 0.2172, 0.4462]], "relaxed_in": "r²SCAN", "starting_structure": "a guess, made by putting other elements into another crystal's structure, and relaxing or resizing it with learned potentials", "slab": {"atoms": 126, "thickness_A": 20.8, "surface_cell": {"a": 8.2, "b": 8.2, "gamma": 108.1}}}, "values": {"mean_surface_energy_J_per_m2": 2.19, "ionisation_energy_eV": null, "electron_affinity_eV": null, "mean_tensile_surface_stress_averaged_over_directions_N_per_m": -1.4, "outer_atoms_move_out_from_slab_middle_A": [{"N": -0.02, "Zn": -0.23}, {"Zn": -0.2, "N": -0.26}]}, "ground_state": {"method": "r²SCAN", "program": "dft", "energy_above_hull_meV_per_atom": 0, "magnetic_order": "none"}, "notes_on_the_results": {"notes": ["Once relaxed, the slab seems to have an electric field inside, which tilts its levels from one face to the other. So its levels are unreliable, and aren't given as values.", "Relaxing forms new N–N bonds of 1.59 Å.", "It moves Zn atoms by up to 2.0 Å, so the values are of a face that has rearranged, and may no longer end as it was cut.", "Another cut of this face gives 2.16 J/m²."]}, "run_times": {"this_property": ["The learned potential PET-OMat, first guess at the structure, which DFT may not use (42 atoms): 11 s on 4 vCPUs (Intel Xeon).", "The learned potential PET-OMat, screening and relaxations of candidate slabs, 4 runs: from 4.2 min (at most 128 atoms, 1 face) to 14 min (at most 200 atoms, 5 faces) on 16 vCPUs (AMD EPYC), summing to 37 min.", "r²SCAN relaxation in a fixed cell, 10 runs (cell with vacuum): from 27 s (84 atoms, 4 k-points, 8 steps) to 8.4 min (126 atoms, 25 k-points, 7 steps) on 16 vCPUs, summing to 29 min.", "r²SCAN single point, 14 runs: from 12 s (84 atoms, 4 k-points, cell with vacuum) to 6.8 min (210 atoms, 36 k-points, cell with vacuum) on 16 vCPUs, summing to 30 min.", "r²SCAN single point, 2 runs (42 atoms, 36 k-points): 78 to 85 s each on 4 vCPUs (Intel Xeon).", "r²SCAN single point with band energies, 4 runs (cell with vacuum): from 2.7 min (126 atoms, 9 k-points, bands at 20 k-points) to 7.7 min (210 atoms, 36 k-points, bands at 14 k-points) on 16 vCPUs, summing to 20 min.", "r²SCAN single point with band energies (42 atoms, 3×3×3 k-mesh, bands at 1 k-point): 28 s on 4 vCPUs (Intel Xeon).", "HSE06 single point with band energies (42 atoms, 3×3×3 k-mesh, bands at 4 k-points): 32 s on 16 vCPUs (AMD EPYC).", "HSE06 single point, 4 runs (cell with vacuum): from 87 s (84 atoms, 4 k-points) to 10 min (126 atoms, 9 k-points) on 16 vCPUs, summing to 16 min.", "Together these used 35 vCPU-hours.", "These runs were for 4 cuts of its faces together."]}}